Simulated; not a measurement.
{"subject": "Segregation of Mg to the Σ5 (001) twist boundary of Rh (fcc)", "series": ["Guests at the Σ5 (001) twist boundary of Rh (fcc), in which the guest changes", "Mg at the grain boundaries of Rh (fcc), in which the boundary changes", "Mg at the Σ5 (001) twist boundary of fcc metals, in which the host changes"], "method": "Plane-wave PAW r²SCAN, at a cutoff of 450 eV, with no spin–orbit coupling, zero-point energy or entropy. The periodic cell has 150 sites and one guest for every 0.72 nm² of the boundary, 8.5 Å from its images. Its size is fixed, and its second boundary, whose atoms are held, is 13.6 Å away. The learned potential PET-MAD proposed forms at the boundary from 35 starts. r²SCAN relaxed 7 of those forms, mostly the likeliest to be lowest. The perfect crystal, in a cell of 108 sites, was searched likewise. The starts had the guest both on sites and in holes, and an atom that it replaces goes to the perfect crystal. The boundary has more symmetry than the whole cell, so some of the forms that were relaxed may be near copies. Only the lowest of any that match is listed. A guest beside a vacancy wasn't tried, and a large one may lie lower there. Relaxations ran to 0.015 eV/Å, looser than the program's default, on 5 k-points with a Gaussian smearing of 0.25 eV. Each energy is a single point on 27 k-points, at a smearing of 0.15 eV, with a search for lower electronic states, extrapolated to no smearing. In those the program solves a few k-points and interpolates to the rest, which isn't its default, and the search's trials take a coarser mesh. The other cells' meshes are about as dense. The other methods are such single points on r²SCAN's lowest structures, scaled to their own volume of Rh: PBEsol (360 eV, lengths × 0.9943) and RPBE (360 eV, lengths × 1.0142). Neighbours are an element's atoms up to 1.25 times as far as its nearest. A segregation energy is a form's energy less that of the guest's lowest form in the perfect crystal, so a negative one means that the boundary binds it. Whether the guest would dissolve or precipitate isn't tested.", "known_errors": "In our tests on 14 cases in metals, twice the area moved the lowest segregation energy by 0.04 eV on average (6% of the mean size, and at most 0.20 eV), and the change in the work of separation by 0.05 eV on average (5% of the mean size, and at most 0.39 eV). Harder searches on other potentials found a form over 0.05 eV lower, in the bulk or at the boundary, in none of 40 random cases, and on the faces in 1 of 40.", "lab_check": "This sort missed its lab check, of segregation energies in metals. Differences between guests' enthalpies in one metal were off by 0.43 eV, or 139% of their measured size. The median of three of our higher-energy boundaries stood for a polycrystal. Ours is the lowest site's energy at 0 K, while a measurement is made hot, and averages over many sites.", "clean_boundary": {"method": "r²SCAN", "crystal": "fcc", "sigma": 5, "disorientation_deg": 36.87, "energy_J_m2": 1.203, "excess_volume_A": 0.25, "work_of_separation_J_m2": 4.09, "roomiest_hole_radius_A": 2.0, "roomiest_hole_radius_in_the_bulk_A": 1.9, "repeat_in_coincidence_cells": 1, "found_by": "A search of 1,241 trials on interatomic potentials, ranked by the learned PET-MAD, varied the grains' slide, the boundary's number of atoms and its repeat, at the crystal's composition. r²SCAN relaxed the lowest candidates, and this is the lowest of those that ended soundly, or the simplest that ties with it. Another form lies within 3% of its energy."}, "in_the_perfect_crystal": [{"form": "in place of Rh", "r²SCAN": {"site_without_the_guest": {"neighbours": "12 Rh at a mean 2.69 Å", "Voronoi_volume_A3": 13.7}, "guest_to_neighbours_A": {"Rh": [2.7, 2.7, 2.7, 2.7, 2.7, 2.7, 2.7, 2.7, 2.7, 2.7, 2.7, 2.7]}, "guest_Voronoi_volume_A3": 14.0, "largest_move_of_the_host_A": 0.02, "guest_Bader_charge_e": 1.62}}], "at_the_boundary": [{"form": "in place of Rh, 0.9 Å from the plane (the roomiest site)", "r²SCAN": {"site_without_the_guest": {"neighbours": "12 Rh at a mean 2.77 Å", "Voronoi_volume_A3": 15.3}, "guest_to_neighbours_A": {"Rh": [2.77, 2.77, 2.77, 2.77, 2.79, 2.79, 2.8, 2.8, 2.8, 2.8, 2.8, 2.8]}, "guest_Voronoi_volume_A3": 15.7, "largest_move_of_the_host_A": 0.05, "guest_Bader_charge_e": 1.61, "segregation_energy_eV": -0.42}}, {"form": "in place of Rh, 1.1 Å from the plane", "r²SCAN": {"site_without_the_guest": {"neighbours": "10 Rh at a mean 2.66 Å", "Voronoi_volume_A3": 14.5}, "guest_to_neighbours_A": {"Rh": [2.49, 2.66, 2.68, 2.69, 2.71, 2.72, 2.73, 2.73, 2.73, 2.8]}, "guest_Voronoi_volume_A3": 15.2, "largest_move_of_the_host_A": 0.09, "guest_Bader_charge_e": 1.6, "segregation_energy_eV": -0.14}}, {"form": "in place of Rh, 3.0 Å from the plane (the tightest site)", "r²SCAN": {"site_without_the_guest": {"neighbours": "12 Rh at a mean 2.67 Å", "Voronoi_volume_A3": 13.5}, "guest_to_neighbours_A": {"Rh": [2.66, 2.66, 2.66, 2.67, 2.67, 2.68, 2.68, 2.68, 2.71, 2.71, 2.71, 2.71]}, "guest_Voronoi_volume_A3": 13.7, "largest_move_of_the_host_A": 0.04, "guest_Bader_charge_e": 1.61, "segregation_energy_eV": 0.0}}], "lowest_form": {"segregation_energy_eV": {"r²SCAN": -0.42, "PBEsol": -0.49, "RPBE": -0.44}, "agreement": "The methods agree on the sign. In r²SCAN, PBEsol and RPBE the boundary binds the guest. They span 0.07 eV, or 14% of the largest."}, "cohesion": {"method": "The cell is parted at the weakest cut that was found for the clean boundary (others may be as weak) by 13 Å of vacuum, with a dipole correction, and relaxed. The change in the work of separation is the guest's energy on the faces less that in its lowest form at the boundary (Rice and Wang's measure), so a positive one strengthens it and a negative one embrittles it. This is ideal brittle parting, with no plasticity, and it matters only as far as the guest gathers there. r²SCAN relaxed 3 of the potential's forms on the faces.", "lab_check": "This sort passed its lab check, of the sign of a guest's effect on cohesion in metals. Most of those measurements are loose, and the size of the change is unchecked.", "with_the_guest_in_its_lowest_form_on_or_just_under_either_face": {"form": "in place of Rh, 0.3 Å beyond the outermost plane of a face", "r²SCAN": {"site_without_the_guest": {"neighbours": "8 Rh at a mean 2.66 Å"}, "guest_off_that_site_A": 0.33, "guest_to_neighbours_A": {"Rh": [2.77, 2.77, 2.77, 2.77, 2.83, 2.83, 2.83, 2.83]}, "largest_move_of_the_host_A": 0.07, "guest_Bader_charge_e": 1.51, "change_in_work_function_eV": -0.22, "segregation_energy_eV": -0.79}, "change_in_work_of_separation_eV_per_guest": {"r²SCAN": -0.37, "PBEsol": -0.48, "RPBE": -0.22}, "at_this_coverage": {"r²SCAN": {"J_m2": -0.08, "percent_of_the_clean_work": -2.0}}, "agreement": "The methods agree on the sign. In r²SCAN, PBEsol and RPBE it lowers the work of separation of the boundary. They span 0.26 eV, or 54% of the largest."}, "with_the_guest_left_where_that_cut_finds_it": "the same form"}, "structure": {"about": "The lowest form at the boundary, relaxed in r²SCAN, in Å, from the guest outwards. The boundary is normal to z.", "cell": [[6.009, 6.009, 0.0], [-6.009, 6.009, 0.0], [-1.795, 2.99, 29.013]], "atoms": "Mg 0.00 0.00 0.00; Rh 1.23 2.46 0.24; Rh -2.47 1.23 0.24; Rh -1.23 -2.47 0.24; Rh 2.47 -1.23 0.23; Rh -0.59 -1.79 -2.06; Rh 1.79 -0.58 -2.06; Rh 0.58 1.80 -2.06; Rh -1.80 0.60 -2.06; Rh -0.60 1.78 2.07; Rh -1.79 -0.60 2.07; Rh 0.60 -1.79 2.07; Rh 1.79 0.60 2.07; Rh -1.19 3.56 0.25; Rh -3.56 -1.20 0.25; Rh 3.56 1.19 0.25; Rh 1.19 -3.56 0.25; Rh 0.00 0.01 -3.90; Rh 0.00 0.00 3.98; Rh 3.00 -3.00 -1.81; Rh -3.01 -3.00 -1.81; Rh 1.21 -2.40 -3.87; Rh 2.40 1.22 -3.86; Rh -2.41 -1.21 -3.87; Rh -1.22 2.41 -3.87; Rh 0.58 -4.22 -2.05; Rh 4.22 0.59 -2.05; Rh -4.23 -0.58 -2.04; Rh -0.59 4.23 -2.05; Rh 0.61 4.22 2.07; Rh -4.22 0.60 2.07; Rh -3.00 3.00 2.10; Rh 4.22 -0.61 2.07; Rh 3.01 3.00 2.11; Rh -0.60 -4.22 2.07; Rh -2.40 1.19 3.98; Rh 1.19 2.40 3.98; Rh -1.19 -2.40 3.98; Rh 2.40 -1.19 3.98; Rh -1.22 -3.60 -3.88; Rh 3.61 -1.21 -3.88; Rh -3.61 1.22 -3.88; Rh 1.21 3.62 -3.88; Rh -1.20 3.61 3.99; Rh 3.62 1.20 3.99; Rh 1.20 -3.62 3.99; Rh -3.62 -1.20 3.99; Rh 0.00 6.01 0.01; Rh 1.81 -0.60 -5.78; Rh 0.60 1.82 -5.78; Rh -1.81 0.61 -5.78; Rh -0.61 -1.80 -5.78; Rh -0.60 1.80 5.88; Rh 1.80 0.60 5.88; Rh -1.80 -0.61 5.88; Rh 0.61 -1.81 5.88; Rh 0.00 -6.00 -3.90; Rh 0.60 -4.19 -5.78; Rh 4.20 0.61 -5.78; Rh 3.00 -3.00 -5.78; Rh -4.20 -0.60 -5.78; Rh -3.01 -3.00 -5.78; Rh -0.61 4.21 -5.78; Rh 0.00 6.01 3.99; Rh -4.21 0.61 5.88; Rh -3.00 3.00 5.88; Rh 3.01 3.00 5.88; Rh 4.21 -0.61 5.88; Rh -0.61 -4.21 5.88; Rh 0.61 4.21 5.89; Rh 0.00 0.01 -7.68; Rh 0.00 0.00 7.78; Rh 2.39 1.21 -7.68; Rh -2.40 -1.19 -7.68; Rh 1.20 -2.40 -7.68; Rh -1.21 2.40 -7.68; Rh -2.40 1.20 7.78; Rh 2.40 -1.20 7.78; Rh 1.21 2.40 7.78; Rh -1.20 -2.41 7.78; Rh 3.61 -1.19 -7.68; Rh 1.20 3.61 -7.68; Rh -1.21 -3.60 -7.68; Rh -1.20 3.60 7.78; Rh 3.61 1.20 7.78; Rh -3.60 -1.20 7.78; Rh 2.40 -4.80 -7.68; Rh -4.80 2.40 7.78; Rh 0.00 -6.00 -7.69; Rh -0.60 -1.80 -9.58; Rh 1.80 -0.60 -9.58; Rh -1.80 0.60 -9.58; Rh 0.59 1.81 -9.58; Rh -0.01 6.01 7.78; Rh -1.80 -0.61 9.68; Rh 0.60 -1.81 9.68; Rh 1.80 0.59 9.68; Rh -0.59 1.80 9.68; Rh 3.00 -2.99 -9.58; Rh -3.01 -2.99 -9.58; Rh 0.59 -4.20 -9.58; Rh -4.21 -0.60 -9.58; Rh 4.21 0.61 -9.58; Rh 0.60 4.20 9.68; Rh -0.59 -4.21 9.68; Rh 3.00 3.01 9.68; Rh -4.21 0.60 9.68; Rh -3.01 3.01 9.68; Rh 5.40 -1.80 -9.58; Rh -1.80 5.40 9.68; Rh -0.01 -0.01 -11.49; Rh 0.00 -0.02 11.59; Rh 2.40 1.21 -11.45; Rh 1.19 -2.40 -11.49; Rh -2.40 -1.20 -11.49; Rh -1.20 2.42 -11.49; Rh -2.40 1.20 11.56; Rh -1.19 -2.40 11.59; Rh 2.39 -1.21 11.59; Rh 1.20 2.41 11.59; Rh -1.20 -3.59 -11.49; Rh 1.19 3.61 -11.49; Rh 3.61 -1.20 -11.49; Rh 3.61 1.20 11.56; Rh -1.19 3.61 11.59; Rh -3.62 -1.21 11.59; Rh 2.40 -4.80 -11.45; Rh -4.81 2.42 11.59; Rh -0.01 -6.02 -11.49; Rh 0.00 5.99 11.60; Rh 0.61 1.79 -13.31; Rh 1.82 -0.58 -13.31; Rh -1.82 0.63 -13.31; Rh -0.62 1.78 13.41; Rh 1.82 0.62 13.41; Rh -1.82 -0.59 13.41; Rh -0.60 -1.80 -13.56; Rh 0.60 -1.81 13.66; Rh -4.19 -0.58 -13.31; Rh 4.19 0.63 -13.31; Rh 2.98 -3.02 -13.31; Rh 0.61 -4.22 -13.31; Rh -3.03 -3.02 -13.31; Rh -2.98 2.99 13.41; Rh -4.19 0.62 13.41; Rh 3.03 2.99 13.41; Rh -0.62 -4.23 13.41; Rh 0.60 4.20 13.66; Rh -1.82 5.42 13.41; Rh 5.40 -1.80 -13.56"}, "run_times": ["relaxations with the learned potential PET-MAD, which propose the guest's sites, 3 runs (108 to 150 atoms): 150 to 183 s each on 16 vCPUs (AMD EPYC, Intel Xeon).", "r²SCAN relaxation, 12 runs (108 to 150 atoms): 100 to 944 s each on 8 vCPUs (AMD EPYC, Intel Xeon).", "r²SCAN single point, with a search for lower electronic states, in the DFT code, 2 runs (108 to 150 atoms): 33 to 117 s each on one H200.", "r²SCAN single point, with a search for lower electronic states, in the DFT code, 9 runs (108 to 150 atoms): 465 to 4,159 s each on 16 vCPUs (AMD EPYC, Intel Xeon).", "PBEsol stresses of the perfect crystal, for its lattice, in the DFT code (1 atoms): 6 s on 16 vCPUs (AMD EPYC).", "PBEsol single point, with a search for lower electronic states, in the DFT code, 2 runs (108 atoms): 144 to 258 s each on 8 vCPUs (AMD EPYC).", "RPBE stresses of the perfect crystal, for its lattice, in the DFT code (1 atoms): 5 s on 16 vCPUs (AMD EPYC).", "RPBE single point, with a search for lower electronic states, in the DFT code, 2 runs (108 atoms): 247 to 452 s each on 8 vCPUs (AMD EPYC).", "PBEsol single point, with a search for lower electronic states, in the DFT code, 2 runs (150 atoms): 34 to 37 s each on one H100.", "PBEsol single point, with a search for lower electronic states, in the DFT code, 2 runs (150 atoms): 31 to 41 s each on one H200.", "RPBE single point, with a search for lower electronic states, in the DFT code, 2 runs (150 atoms): 27 to 34 s each on one H100.", "RPBE single point, with a search for lower electronic states, in the DFT code, 2 runs (150 atoms): 27 to 40 s each on one H200.", "r²SCAN relaxation (150 atoms): 25 s on one H200.", "r²SCAN relaxation, 4 runs (150 to 151 atoms): 14 to 20 s each on one H100.", "r²SCAN single point, with a search for lower electronic states, in the DFT code (150 atoms): 114 s on one H100."]}